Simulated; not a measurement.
{"reaction": "ZrCl4 + CH3 → ZrCl3 + CH3Cl", "what": "Abstraction in the gas: CH3 takes Cl from Zr.", "about": "One reaction of two uncharged molecules in the gas. The first is a precursor for atomic layer or chemical vapour deposition, a fragment of one or the product of its earlier exchanges, and the other a co-reactant, etchant, by-product or radical that it may meet. Such reactions run where doses overlap, and are only analogues of those on a surface. The reaction was listed by rule, so the same pair may react faster in another way, and its molecules may never have been made. Each is taken as a monomer, though some, such as BH3 and many of Al's, dimerise. Formulas show which atoms are joined, and no multiple bonds.", "method": {"program": "PySCF 2.15.1, in Gaussian basis sets with density fitting. Elements beyond Kr have scalar-relativistic core potentials, and lighter ones no relativity.", "search": "The learned potential OrbMol-v2 searched each molecule's shapes, conformers and spins. It sought the path from random guesses with the bonds half made, and by drawing the free molecules together, and followed each saddle down on both sides. Isomers of one complex are taken to interconvert freely.", "structures": "The lowest few forms of each molecule and the lowest path's saddles were relaxed in ωB97X-D3(BJ), in def2-TZVP with def2-SVP on C and H. So were that path's intermediates, and the reactants' complex and the deepest one where the potential binds them by over 34 kJ/mol, in one whole spin. That functional also gave the harmonic vibrations (by finite differences), the dipoles, the Mayer bond orders and the Hirshfeld charges, whose free atoms are spherical, spin-restricted Hartree–Fock ones.", "energies": "Single points on those structures in def2-TZVPD, with no counterpoise correction. ωB97M-V is the main method, and each molecule has the spin that is lowest in it. Open shells are unrestricted, and so is a singlet saddle, pair's complex or molecule with a partly filled d shell, where ωB97X-D3(BJ) finds that lower. Those states were tested for stability only in that functional, from which the others start. The d⁰ molecules of Cr, Ru and Os were tested too, unless a doubt says otherwise, but are taken as open shells only where all four functionals prefer that by 8 kJ/mol or more, since exact exchange favours it. Other singlet molecules are restricted and untested. r²SCAN has no exact exchange, and usually puts barriers too low. Spin–orbit coupling is left out, but for the levels of free O, OH and halogen atoms, which are from separate first-order PBE0 runs in our DFT code.", "CCSD(T)": "On restricted Hartree–Fock orbitals with a frozen core, in def2-TZVPP, plus MP2's change on going to def2-QZVPP. It isn't extrapolated to a complete basis. Transition metals' outer s and p shells, and the d shells of Ga to Br and In to I, are correlated in these valence bases with no counterpoise correction, which overbinds their saddles and complexes (by up to 26 kJ/mol, or 39%, in a few tests in MP2).", "thermal_terms": "Ideal gases at 1 bar, of rigid rotors with unscaled harmonic vibrations, each in one conformer. The entropy of modes under about 100 cm⁻¹ is damped by Grimme's formula. All the methods share these terms.", "rates": "Transition-state theory from the free reactants over each saddle, with Eckart's tunnelling. That is in series with their meeting, as hard spheres 5 Å across, and with the products' parting, by detailed balance with such a meeting (or for a single product, with its falling apart at kT/h). They're forward rates, in the limit of high pressure, with any complex in a steady state. An error of 10 kJ/mol changes one eightfold at 300 °C. The shared entropies' error can be tenfold too, and isn't in the spread."}, "known_errors": ["Against measurements on small molecules, ωB97M-V missed three of our five marks. Its reaction enthalpies are off by 7 kJ/mol on average (8%) in 27 cases with no transition metal, which passed, and by 20 (24%) in 14 with one, which missed. Its 16 rates of abstraction are off threefold on average, which passed. Its 12 other rates are off twentyfold, and their changes between like cases by 106%, which missed. The worst are its only two of transition metals: Ti(NMe2)4 with NH3 is ten million times too slow, for no known reason, and Fe(CO)4 with H2, which changes spin, 20,000 times too fast. Its 20 activation energies are off by 7 kJ/mol (42%), which missed. In that order CCSD(T), which lacks that Ti case, is off by 6%, 16%, elevenfold, eightfold and 21%. Four more cases have no calculated rate. Nearly all the rates are of silanes and germanes, and none is of Mo, W, Ru, Rh or Ir, nor of an exchange between centres, a silylation, an addition to an oxo or a transfer of O.", "In 47 random cases with a rate, most of them small, a separate search from other random starts gave one over ten times higher in 1 (2%), by 300,000 times, and over ten times lower in 2.", "DFT refines only the potential's lowest saddle for a stage, unless that fails. "], "molecules": {"ZrCl4": {"spin": "singlet", "reacting_bonds": ["Zr–Cl 2.31 Å, order 1.12"], "charges_e": ["Zr +0.63"], "dipole_D": 0.01, "symmetry_number": 12}, "CH3": {"spin": "doublet", "dipole_D": 0.0, "symmetry_number": 6}, "ZrCl3": {"spin": "doublet", "charges_e": ["Zr +0.58"], "dipole_D": 0.01, "symmetry_number": 6}, "CH3Cl": {"spin": "singlet", "reacting_bonds": ["C–Cl 1.77 Å, order 0.97"], "charges_e": ["C -0.08"], "dipole_D": 1.95, "symmetry_number": 3}}, "reaction_enthalpy_at_298_K_kJ_mol": {"ωB97M-V": 115.9, "PW6B95-D3(BJ)": 121.2, "PBE0-D3(BJ)": 122.5, "r²SCAN-D4": 146.5, "CCSD(T)": 130.3, "range": "30.6 kJ/mol, 24% of their mean size", "signs": "agree"}, "of_which_zero_point_kJ_mol": 17.4, "reaction_entropy_at_298_K_J_mol_K": 17.8, "ωB97M-V_reaction_free_energy_at_1_bar_kJ_mol": {"100 °C": 109.4, "200 °C": 108.2, "300 °C": 107.3, "400 °C": 106.6}, "paths": [{"whole_spin": "doublet", "tries": 192, "path": "The lowest found. A lower one may exist.", "stages": [{"saddle_between": "the reactants' complex and the products' complex, by descents in DFT", "imaginary_mode_cm-1": "594i", "enthalpy_over_the_free_reactants_at_298_K_kJ_mol": {"ωB97M-V": 96.1, "PW6B95-D3(BJ)": 80.1, "PBE0-D3(BJ)": 77.6, "r²SCAN-D4": 81.9, "CCSD(T)": 99.4, "range": "21.8 kJ/mol, 25% of their mean size", "signs": "agree"}, "of_which_zero_point_kJ_mol": 13.2, "entropy_at_298_K_J_mol_K": -116.0, "parting": ["Zr–Cl 2.36 Å, order 0.93"], "forming": ["C–Cl 2.08 Å, order 0.51"], "other_bonds_between_the_two": ["Zr–C 3.87 Å, order 0.18"], "charge_on_the_first_reactants_atoms_e": -0.1, "spin_on_them": 0.59, "structure_Å": "Zr 0.00 0.00 0.00; Cl -0.11 2.31 0.46; Cl 0.36 -1.22 1.96; Cl 1.52 -0.42 -1.72; Cl -2.23 -0.22 -0.75; C -1.86 3.40 0.13; H -2.08 3.81 1.12; H -2.56 2.64 -0.22; H -1.55 4.13 -0.62"}], "lowest_complexes_found": [{"what": "the reactants' complex", "enthalpy_over_the_free_reactants_at_298_K_kJ_mol": {"ωB97M-V": -17.2, "PW6B95-D3(BJ)": -19.6, "PBE0-D3(BJ)": -17.9, "r²SCAN-D4": -16.2, "range": "3.4 kJ/mol, 19% of their mean size", "signs": "agree"}, "entropy_at_298_K_J_mol_K": -118.8, "parting": ["Zr–Cl 2.33 Å, order 1.10"], "forming": ["C–Cl 3.30 Å, order 0.00"], "other_bonds_between_the_two": ["Zr–C 2.92 Å, order 0.27"], "charge_on_the_first_reactants_atoms_e": -0.12, "spin_on_them": 0.17}]}], "rates": {"°C": [100, 200, 300, 400], "log10_rate_constant_cm3_per_molecule_and_s": {"ωB97M-V": [-26.1, -23.1, -21.2, -19.9], "PW6B95-D3(BJ)": [-25.5, -22.0, -20.0, -18.7], "PBE0-D3(BJ)": [-25.7, -22.1, -20.0, -18.6], "r²SCAN-D4": [-29.1, -24.7, -21.9, -20.0], "CCSD(T)": [-27.0, -23.6, -21.6, -20.2], "range": [3.6, 2.7, 1.9, 1.6]}, "ωB97M-V_log10_chance_per_collision": [-16.8, -14.0, -12.1, -10.8], "ωB97M-V_limited_at_300_°C_by": "a saddle", "ωB97M-V_tunnelling_factor_at_the_highest_saddle": [1.0, 1.0, 1.0, 1.0]}, "run_times": ["search over shapes, conformers and spins, with the learned potential OrbMol-v2, 4 runs (4 to 5 atoms): 10 to 14 s each on 4 vCPUs (AMD EPYC, Intel Xeon).", "ωB97X-D3(BJ) relaxations and vibrations, and single points in four functionals, in PySCF (5 atoms): 164 s on 8 vCPUs (AMD EPYC).", "ωB97X-D3(BJ) relaxations and vibrations, and single points in four functionals, in PySCF, 2 runs (4 to 5 atoms): 17 to 38 s each on 4 vCPUs (AMD EPYC).", "ωB97X-D3(BJ) relaxations and vibrations, and single points in four functionals, in PySCF (4 atoms): 292 s on 16 vCPUs (Intel Xeon).", "search for a reaction's path, with the learned potential OrbMol-v2, 2 runs (9 atoms): 133 to 260 s each on 16 vCPUs (AMD EPYC, Intel Xeon).", "ωB97X-D3(BJ) saddle search and vibrations, and single points in four functionals, in PySCF (9 atoms): 1,678 s on 8 vCPUs (AMD EPYC).", "ωB97X-D3(BJ) relaxation of a complex, its vibrations, and single points in four functionals, in PySCF (9 atoms): 553 s on 8 vCPUs (AMD EPYC).", "CCSD(T) in a triple-zeta basis, and MP2 in that and a quadruple-zeta one, in PySCF (9 atoms): 4,788 s on 16 vCPUs (Intel Xeon).", "CCSD(T) in a triple-zeta basis, and MP2 in that and a quadruple-zeta one, in PySCF, 2 runs (4 to 5 atoms): 273 to 976 s each on 8 vCPUs (AMD EPYC).", "CCSD(T) in a triple-zeta basis, and MP2 in that and a quadruple-zeta one, in PySCF, 2 runs (4 to 5 atoms): 11 to 18 s each on 4 vCPUs (AMD EPYC)."]}